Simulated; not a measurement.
{"material": "Fd-3m MgAl₂O₄(111) on I4₁/amd SrCu₂O₂(100)", "family": "junctions of semiconductors and insulators", "design": {"substrate": "SrCu2O2", "film": "MgAl2O4", "fit": 1}, "method": "One abrupt interface between two stoichiometric slabs in vacuum, at 0 K, with the film strained to the substrate. Indices are on the axes of each space group's standard setting. Each crystal was relaxed beforehand in r²SCAN+rVV10 in VASP. The learned potential PET-MAD ranked its faces and endings, and with D3 chose the arrangement, and but for magnetic metals and some other magnets set the film's thinning and inner displacements and each slab's far face, which DFT holds as they are. r²SCAN+rVV10 in our DFT code (PAW, 480 eV, dipole correction) relaxed up to 6 Å on each side of the interface, and the same atoms of each slab alone, for up to three pairs of endings. The values are those of the pair with the highest work of separation less the cost of its two cuts, which is the potential's less what the bare slabs gain in DFT. Band edges are those of the unstrained bulk crystals in HSE06, plus any spin–orbit shift from r²SCAN in VASP, lined up by the atoms' potentials in each slab's middle, and followed to the interface along any field there.", "check_against_measurements": {"summary": "The valence offsets were compared with published measurements on 103 pairs, whatever face was measured, and the conduction offsets on 40, many of them derived from measured gaps. They were 0.91 and 0.93 eV off (root mean square). Half of the valence offsets were within 0.38 eV, but 19 missed by over 1 eV, and the worst by 3.9 eV. Sorted afterwards, those with a face that is said to be made neutral by a partly filled plane, or with a warning of a field, did no better than predicting no change, and those with a gap of over 6 eV were about 1.2 eV off. The work and the dipole are unchecked. About a fifth of the library was added after this comparison: most of its magnets, ordered alloys and semimetals, every crystal of over 24 atoms, and those with Pr, Nd or a noble gas.", "properties": {"valence offset": {"bar": "missed, with a mean error in a change of 0.92 eV, against a bar of 0.35 and 1.76 for predicting no change", "least_change_taken_as_resolved": "0.95 eV"}, "conduction offset": {"bar": "missed, with a mean error in a change of 0.70 eV, against a bar of 0.35 and 1.42 for predicting no change", "least_change_taken_as_resolved": "0.95 eV"}}}, "known_limit": "Our DFT code often warns that a k-mesh, which is shifted off Γ, lacks the crystal's symmetry. For 107 bulk crystals with that warning, the HSE06 gaps were within 0.1 eV of VASP's. Its effect on the slabs is untested.", "warnings": ["Nothing tests how far the two crystals would react in time, or whether this interface could be grown. Other faces, endings or oxygen contents can give very different values."], "caution": "Some of these results are doubtful; see the notes after them.", "substrate": {"formula": "SrCu2O2", "space_group": "I4_1/amd", "lattice_lengths_A": [5.418, 5.418, 9.833], "face": "(100)", "cells_in_the_ending": 1, "outer_planes_before_relaxing": "Cu, Sr₂Cu₂O₄ at 1.4 Å, Cu₂ at 2.7 Å (the cut goes through a plane of Cu₂, and leaves it partly filled, with Cu)", "on_the_relaxed_bare_face": "each element's outermost atom lies at a depth of 0.0 Å for Cu, 0.4 Å for O and 0.5 Å for Sr", "hse06_gap_eV": 3.09, "r2scan_rvv10_gap_without_spin_orbit_coupling_eV": 2.03, "spin_orbit_coupling_included": true, "bare_ionisation_energy_eV": 4.73, "bare_electron_affinity_eV": 1.64}, "film": {"formula": "MgAl2O4", "space_group": "Fd-3m", "lattice_lengths_A": [8.062, 8.062, 8.062], "face": "(111)", "cells_in_the_ending": 2, "outer_planes_before_relaxing": "Al, Mg₂ at 0.6 Å, O₈ at 1.3 Å, Al₆ at 2.3 Å", "on_the_relaxed_bare_face": "each element's outermost atom lies at a depth of 0.0 Å for Al, 0.3 Å for Mg and 0.8 Å for O", "note": "The lattice lengths are the unstrained crystal's, and the bare levels the strained film's.", "hse06_gap_eV": 7.27, "r2scan_rvv10_gap_without_spin_orbit_coupling_eV": 6.22, "spin_orbit_coupling_included": false, "bare_ionisation_energy_eV": 5.28, "bare_electron_affinity_eV": -1.99}, "fit": "2 cells of MgAl₂O₄(111) on 1 of SrCu₂O₂(100), with [1-10] along [010], in 53.3 Å² and 182 atoms; the film is strained by −0.4% and −5.0% in the plane and +1.3% along its normal", "values": {"valence_offset_eV": -1.55, "conduction_offset_eV": 2.63, "work_of_separation_J_per_m2": 2.8, "shortest_distance_across_A": 1.72, "interface_dipole_eV": -1.0, "alignment": "straddling (type I), with the lower conduction edge in SrCu₂O₂ and the higher valence edge in SrCu₂O₂"}, "standard_errors": {"valence_offset_eV": 0.17, "conduction_offset_eV": 0.17, "interface_dipole_eV": 0.17}, "definitions": {"valence_offset_eV": "The film's valence edge less the substrate's.", "conduction_offset_eV": "The film's conduction edge less the substrate's.", "work_of_separation_J_per_m2": "The energy to part the interface into two relaxed slabs, with the film still strained.", "shortest_distance_across_A": "The shortest distance between an atom of the substrate and one of the film.", "interface_dipole_eV": "How far joining raises the film's levels against the substrate's, from where a common vacuum level puts them.", "standard_errors": "Rough allowances for tied endings, a field in a slab, charge in r²SCAN's bands or a semimetal's gap on the k-mesh. They aren't statistical, and leave out the method's own error."}, "search": ["the learned potential PET-MAD, with D3's dispersion, relaxed 32 placings, and has a work of separation of 2.70 J/m² for this one", "SrCu₂O₂ ends, before relaxing and in one cell of its face, in Cu, Sr₂Cu₂O₄ at 1.4 Å, Cu₂ at 2.7 Å (the cut goes through a plane of Cu₂, and leaves it partly filled, with Cu)", "MgAl₂O₄(111) is made neutral by a partly filled outer plane, and ends, before relaxing and in 2 cells of its face, in Al, Mg₂ at 0.6 Å, O₈ at 1.3 Å, Al₆ at 2.3 Å"], "other_endings": [], "bonding": "shortest distance across 1.72 Å (Al–O, the film's atom first); contacts within 1.17 times their covalent radii and 0.7 Å of both atoms' shortest: Al–O 1.9 per nm² at 1.72 Å, Mg–O 1.9 per nm² at 1.98 Å, O–Cu 5.6 per nm² at 2.06–2.08 Å, O–Sr 1.9 per nm² at 2.42 Å, Mg–Cu 3.8 per nm² at 2.68 Å", "structure": {"cell_A": [[5.418, 0.0, 0.0], [0.0, 9.833, 0.0], [0.0, 0.0, 50.4]], "symbols": "Cu Sr Sr Cu Cu O O O O Cu Cu Sr Sr Cu Cu O O O O Cu Cu Sr Sr Cu Cu O O O O Cu Cu Sr Sr Cu Cu O O O O Cu Cu Sr Sr Cu Cu O O O O Cu Cu Sr Sr Cu Cu O O O O Cu Cu Sr Sr Cu Cu O O O O Cu Al Mg Mg O O O O O O O O Al Al Al Al Al Al O O O O O O O O Mg Mg Al Al Mg Mg O O O O O O O O Al Al Al Al Al Al O O O O O O O O Mg Mg Al Al Mg Mg O O O O O O O O Al Al Al Al Al Al O O O O O O O O Mg Mg Al Al Mg Mg O O O O O O O O Al Al Al Al Al Al O O O O O O O O Mg Mg Al", "substrate_atoms": 70, "positions_from_the_learned_potential_A": [[5.42, 0.55, 6.68], [2.71, 2.34, 7.26], [0.0, 4.89, 7.24], [1.36, 8.48, 7.2], [4.05, 8.47, 7.21], [5.42, 2.39, 7.14], [2.7, 4.7, 7.27], [2.71, 9.7, 7.38], [5.42, 7.28, 7.38], [2.71, 5.97, 8.55], [0.0, 1.54, 8.85], [5.42, 7.35, 9.93], [2.71, 9.76, 9.95], [4.06, 3.64, 9.93], [1.36, 3.64, 9.93], [2.71, 7.28, 9.87], [5.42, 0.03, 9.98], [0.0, 4.89, 9.97], [2.71, 2.39, 9.94], [0.0, 1.19, 11.37], [2.71, 6.1, 11.27], [2.71, 2.46, 12.67], [5.42, 4.92, 12.67], [1.35, 8.6, 12.67], [4.06, 8.6, 12.67], [0.0, 2.47, 12.67], [2.71, 4.9, 12.67], [2.71, 0.01, 12.67], [5.42, 7.36, 12.67], [2.71, 6.15, 14.02], [0.0, 1.23, 14.02], [0.0, 7.37, 15.38], [2.71, 0.0, 15.38], [4.06, 3.69, 15.38], [1.35, 3.69, 15.38], [2.71, 7.39, 15.38], [5.42, 9.82, 15.38], [0.0, 4.93, 15.38], [2.71, 2.44, 15.38], [0.0, 1.23, 16.73], [2.71, 6.15, 16.73], [2.71, 2.46, 18.09], [0.0, 4.92, 18.09], [1.35, 8.6, 18.09], [4.06, 8.6, 18.09], [0.0, 2.47, 18.09], [2.71, 4.9, 18.09], [2.71, 0.01, 18.09], [5.42, 7.36, 18.09], [2.71, 6.11, 19.47], [5.42, 1.4, 19.6], [5.42, 7.46, 20.63], [2.71, 0.07, 20.83], [4.07, 3.68, 20.81], [1.35, 3.68, 20.81], [2.71, 7.39, 20.79], [5.41, 0.2, 21.02], [5.42, 4.95, 20.78], [2.71, 2.47, 20.75], [5.41, 1.39, 22.47], [2.71, 6.24, 22.23], [2.7, 2.12, 24.04], [0.0, 5.04, 23.3], [1.3, 8.55, 23.36], [4.11, 8.54, 23.36], [5.42, 2.67, 23.8], [2.71, 4.97, 23.61], [2.71, 9.68, 23.46], [5.41, 7.35, 23.05], [5.41, 0.06, 24.97], [0.01, 6.82, 43.72], [0.0, 3.49, 43.35], [2.71, 8.65, 43.35], [1.42, 2.69, 42.61], [0.0, 5.33, 42.87], [4.01, 2.7, 42.61], [4.14, 7.56, 42.87], [2.71, 0.42, 42.61], [1.29, 7.56, 42.87], [0.0, 0.23, 42.59], [2.71, 5.18, 42.58], [1.41, 5.93, 41.58], [0.0, 8.57, 41.59], [4.01, 5.93, 41.58], [4.07, 1.14, 41.7], [2.71, 3.5, 41.7], [1.36, 1.13, 41.7], [0.0, 6.83, 40.77], [2.71, 1.94, 40.61], [3.96, 4.47, 40.46], [0.0, 1.64, 40.43], [1.46, 4.47, 40.46], [1.23, 9.31, 40.46], [2.71, 6.64, 40.46], [4.19, 9.3, 40.47], [0.0, 3.42, 39.83], [2.71, 8.42, 39.77], [0.0, 0.21, 39.27], [2.71, 5.09, 39.23], [0.0, 6.76, 38.78], [2.71, 1.84, 38.74], [1.48, 5.8, 38.0], [0.0, 8.54, 38.02], [3.94, 5.81, 38.0], [4.19, 0.89, 38.0], [2.71, 3.62, 38.02], [1.24, 0.89, 38.0], [0.0, 3.42, 37.86], [2.71, 8.34, 37.86], [1.36, 9.18, 36.88], [0.0, 1.8, 36.88], [4.07, 9.18, 36.88], [4.07, 4.26, 36.88], [2.71, 6.72, 36.88], [1.36, 4.26, 36.88], [0.0, 0.18, 35.9], [2.71, 5.1, 35.9], [3.94, 7.63, 35.77], [0.0, 4.9, 35.75], [1.48, 7.63, 35.77], [1.23, 2.72, 35.77], [2.71, 9.82, 35.75], [4.19, 2.71, 35.77], [0.0, 6.68, 35.07], [2.71, 1.77, 35.07], [0.0, 3.44, 34.53], [2.71, 8.36, 34.53], [0.0, 0.2, 33.98], [2.71, 5.12, 33.98], [1.48, 9.08, 33.28], [0.0, 1.99, 33.3], [3.94, 9.09, 33.28], [4.19, 4.17, 33.28], [2.71, 6.9, 33.3], [1.24, 4.17, 33.28], [0.0, 6.7, 33.15], [2.71, 1.78, 33.15], [1.36, 2.62, 32.17], [0.0, 5.08, 32.17], [4.07, 2.62, 32.17], [4.07, 7.54, 32.17], [2.71, 0.16, 32.17], [1.36, 7.54, 32.17], [0.0, 3.46, 31.19], [2.71, 8.38, 31.19], [3.94, 1.08, 31.06], [0.0, 8.18, 31.03], [1.48, 1.08, 31.06], [1.23, 6.0, 31.06], [2.71, 3.26, 31.03], [4.19, 5.99, 31.06], [5.42, 0.12, 30.37], [2.71, 5.04, 30.31], [0.0, 6.7, 29.83], [2.71, 1.78, 29.81], [0.0, 3.39, 29.28], [2.71, 8.36, 29.25], [1.48, 2.49, 28.56], [0.0, 5.17, 28.59], [3.94, 2.49, 28.56], [4.18, 7.35, 28.6], [2.71, 0.32, 28.63], [1.24, 7.35, 28.6], [0.0, 0.04, 28.48], [2.71, 4.97, 28.32], [1.31, 5.88, 27.47], [0.0, 8.28, 27.42], [4.11, 5.88, 27.47], [4.07, 0.86, 27.46], [2.71, 3.3, 27.44], [1.36, 0.86, 27.46], [0.0, 6.63, 26.47], [2.71, 1.75, 26.44], [3.97, 4.26, 26.18], [0.0, 1.51, 26.46], [1.45, 4.26, 26.18], [1.3, 9.13, 26.47], [2.71, 6.53, 26.3], [4.13, 9.14, 26.46], [5.42, 3.14, 25.7], [2.71, 8.34, 25.61], [2.71, 5.11, 25.31]], "relaxed_positions_A": [[5.42, 0.55, 6.68], [2.71, 2.34, 7.26], [0.0, 4.89, 7.24], [1.36, 8.48, 7.2], [4.05, 8.47, 7.21], [5.42, 2.39, 7.14], [2.7, 4.7, 7.27], [2.71, 9.7, 7.38], [5.42, 7.28, 7.38], [2.71, 5.97, 8.55], [0.0, 1.54, 8.85], [5.42, 7.35, 9.93], [2.71, 9.76, 9.95], [4.06, 3.64, 9.93], [1.36, 3.64, 9.93], [2.71, 7.28, 9.87], [5.42, 0.03, 9.98], [0.0, 4.89, 9.97], [2.71, 2.39, 9.94], [0.0, 1.19, 11.37], [2.71, 6.1, 11.27], [2.71, 2.46, 12.67], [5.42, 4.92, 12.67], [1.35, 8.6, 12.67], [4.06, 8.6, 12.67], [0.0, 2.47, 12.67], [2.71, 4.9, 12.67], [2.71, 0.01, 12.67], [5.42, 7.36, 12.67], [2.71, 6.15, 14.02], [0.0, 1.23, 14.02], [0.0, 7.37, 15.38], [2.71, 0.0, 15.38], [4.06, 3.69, 15.38], [1.35, 3.69, 15.38], [2.71, 7.39, 15.38], [5.42, 9.82, 15.38], [0.0, 4.93, 15.38], [2.71, 2.44, 15.38], [0.0, 1.23, 16.73], [2.71, 6.15, 16.73], [2.71, 2.46, 18.09], [0.0, 4.92, 18.09], [1.35, 8.6, 18.09], [4.06, 8.6, 18.09], [0.0, 2.47, 18.09], [2.71, 4.9, 18.09], [2.71, 0.01, 18.09], [5.42, 7.36, 18.09], [2.71, 6.12, 19.46], [5.42, 1.37, 19.58], [5.42, 7.46, 20.63], [2.71, 0.09, 20.82], [4.06, 3.7, 20.8], [1.35, 3.7, 20.8], [2.71, 7.4, 20.78], [5.42, 0.2, 21.01], [5.42, 4.95, 20.79], [2.71, 2.48, 20.71], [5.42, 1.39, 22.46], [2.71, 6.25, 22.22], [2.71, 2.14, 24.06], [0.0, 5.05, 23.32], [1.3, 8.57, 23.35], [4.12, 8.57, 23.35], [5.42, 2.67, 23.78], [2.71, 4.99, 23.61], [2.71, 9.7, 23.44], [5.42, 7.37, 23.05], [5.42, 0.0, 25.02], [0.01, 6.81, 43.75], [0.0, 3.48, 43.38], [2.71, 8.64, 43.38], [1.42, 2.68, 42.63], [0.0, 5.31, 42.9], [4.01, 2.68, 42.64], [4.14, 7.55, 42.89], [2.71, 0.41, 42.63], [1.29, 7.55, 42.89], [0.0, 0.21, 42.62], [2.71, 5.17, 42.6], [1.41, 5.91, 41.61], [0.0, 8.55, 41.61], [4.01, 5.91, 41.61], [4.07, 1.12, 41.72], [2.71, 3.49, 41.73], [1.36, 1.12, 41.72], [0.0, 6.81, 40.8], [2.71, 1.93, 40.64], [3.96, 4.46, 40.48], [0.0, 1.63, 40.46], [1.46, 4.46, 40.48], [1.23, 9.29, 40.49], [2.71, 6.63, 40.48], [4.19, 9.29, 40.49], [0.0, 3.41, 39.85], [2.71, 8.41, 39.8], [0.0, 0.19, 39.29], [2.71, 5.08, 39.26], [0.0, 6.75, 38.8], [2.71, 1.82, 38.76], [1.48, 5.79, 38.02], [0.0, 8.53, 38.04], [3.94, 5.79, 38.02], [4.19, 0.87, 38.02], [2.71, 3.61, 38.04], [1.24, 0.88, 38.02], [0.0, 3.41, 37.89], [2.71, 8.32, 37.89], [1.36, 9.16, 36.91], [0.0, 1.79, 36.91], [4.07, 9.16, 36.91], [4.07, 4.25, 36.91], [2.71, 6.71, 36.91], [1.36, 4.25, 36.91], [0.0, 0.17, 35.93], [2.71, 5.09, 35.93], [3.94, 7.62, 35.8], [0.0, 4.89, 35.78], [1.48, 7.62, 35.8], [1.23, 2.7, 35.8], [2.71, 9.8, 35.78], [4.19, 2.7, 35.8], [-0.0, 6.67, 35.1], [2.71, 1.76, 35.1], [0.0, 3.43, 34.55], [2.71, 8.34, 34.55], [0.0, 0.19, 34.01], [2.71, 5.1, 34.01], [1.48, 9.07, 33.31], [0.0, 1.97, 33.33], [3.94, 9.07, 33.31], [4.19, 4.15, 33.31], [2.71, 6.89, 33.33], [1.24, 4.16, 33.31], [0.0, 6.69, 33.17], [2.71, 1.77, 33.17], [1.36, 2.61, 32.19], [0.0, 5.07, 32.19], [4.07, 2.61, 32.19], [4.07, 7.52, 32.19], [2.71, 0.15, 32.19], [1.36, 7.53, 32.19], [0.0, 3.45, 31.21], [2.71, 8.37, 31.21], [3.94, 1.07, 31.08], [0.0, 8.16, 31.06], [1.48, 1.06, 31.08], [1.23, 5.98, 31.08], [2.71, 3.25, 31.06], [4.19, 5.98, 31.08], [5.42, 0.11, 30.4], [2.71, 5.03, 30.34], [0.0, 6.69, 29.86], [2.71, 1.76, 29.84], [0.0, 3.38, 29.31], [2.71, 8.35, 29.29], [1.48, 2.48, 28.57], [0.0, 5.16, 28.6], [3.94, 2.48, 28.57], [4.17, 7.34, 28.61], [2.71, 0.31, 28.64], [1.24, 7.34, 28.61], [0.0, 0.03, 28.5], [2.71, 4.96, 28.33], [1.31, 5.87, 27.49], [0.0, 8.26, 27.44], [4.11, 5.87, 27.49], [4.06, 0.86, 27.48], [2.71, 3.3, 27.46], [1.35, 0.86, 27.48], [-0.0, 6.62, 26.48], [2.71, 1.74, 26.45], [3.97, 4.25, 26.19], [0.0, 1.5, 26.46], [1.45, 4.25, 26.19], [1.29, 9.13, 26.47], [2.71, 6.52, 26.31], [4.13, 9.13, 26.47], [5.42, 3.13, 25.71], [2.71, 8.32, 25.62], [2.71, 5.1, 25.32]], "largest_force_eV_per_A": 0.028}, "notes_on_the_results": {"warnings": ["SrCu₂O₂'s bare levels, and so the dipole, are those of its partly filled plane, and may be far from a real surface's. So may the line-up, where the crystals hardly bond.", "The slab of MgAl₂O₄ carries a field, by which its levels are put 1.13 eV lower at the interface than in its middle. The values are less sure for that.", "Alone, the slab of MgAl₂O₄ has states deep in its gap, as a face that isn't fully reconstructed does. Its bare levels, the dipole and the work may therefore be far from a real surface's, and so may the line-up where the crystals hardly bond.", "The joined cell has next to no gap in r²SCAN, so the offsets depend on how the states there are filled.", "The joined cell has rearranged, moving an atom of Cu in SrCu₂O₂ by 1.2 Å, and another search could end elsewhere.", "The crystals have begun to react or mix, and the values include that. These atoms have lost at least half of their shortest bonds to their own crystal, and are bonded to the other: 1 O of SrCu₂O₂ (from Cu to Mg) and 1 Cu of SrCu₂O₂ (from O to O)."]}, "run_times": ["structure search with the learned potential PET-MAD and D3 (182 atoms): 531 s on 16 vCPUs (Intel Xeon).", "r²SCAN+rVV10 potentials and edges of a bulk crystal in our DFT code, 2 runs (10 to 14 atoms): 4 to 8 s each on 16 vCPUs (AMD EPYC, Intel Xeon).", "HSE06 band edges of a bulk crystal in our DFT code, 2 runs (10 to 14 atoms): 11 s each on 16 vCPUs (AMD EPYC, Intel Xeon).", "r²SCAN+rVV10 relaxation of a slab in our DFT code, 3 runs (70 to 182 atoms): 53 to 437 s each on 16 vCPUs (AMD EPYC).", "r²SCAN+rVV10 single point of a slab in our DFT code, 3 runs (70 to 182 atoms): 24 to 333 s each on 16 vCPUs (AMD EPYC, Intel Xeon)."]}